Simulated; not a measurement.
{"film": "amorphous In–Ga–Zn oxide (In:Ga:Zn = 3:1:1)", "defect": "an oxygen vacancy", "series": "Oxygen vacancies in amorphous In–Ga–Zn oxide (In:Ga:Zn = 3:1:1), from site to site", "method": "Plane-wave PAW DFT in our DFT code, at the one k-point (¼, ¼, ¼) and at the film's own fixed lattice. r²SCAN found the structures, with the middle of a smooth cutoff at 330 eV in the searches and then at 540 eV. HSE06, DD-PBE0 and HISS are single points at those structures, at 510 eV. DD-PBE0 has 1/ε∞ = 0.26 of exact exchange, by the film's calculated ε∞, and HISS is a double range-separated hybrid. An even number of electrons was relaxed without spin, and then tested for a lower magnetic state in r²SCAN, but in the hybrids only at saddles with a narrow gap. \"HSE06, relaxed\" is no single point, but has each structure converged again in HSE06. At each charge DFT relaxed starting structures about the site, and for a full shell that stayed there a learned potential proposed more. The lowest form at the site was taken, which needn't be the lowest in the cell. Where hops were searched, it then settled, step by step, into any lower minimum that it reaches with its electrons kept, either over less than 0.2 eV or, if that minimum is no hop away, by a way no higher than its lowest hop. Values are for the settled form unless they say otherwise. A vacancy lies at that O site of the perfect film which is left over when all O are matched to those by the least movement, so it can move while trapped electrons stay on some of the same metals. An ionised one often settles at another site, and its main level then includes that move. Annealing, which wasn't done, would let an ionised one find lower sites and the glass close up further about it, and so raise its levels. A hop moves an O or H by over 1.5 Å to another site, or changes what an H is bonded to. It keeps any trapped electrons at every minimum and saddle on its way, and in r²SCAN has a barrier back of at least 0.15 eV. Its barrier is r²SCAN's highest saddle over the start, with no zero-point energy or correction for images. Where it has several, those within 0.1 eV of that one were tested too, and some lower ones, as where its prefactor is large. Its rate adds the waiting time over any of them that lengthens the wait by a quarter or more in some method. An untested one may still be the slowest. A rate is along that one way, and counts no time in any minimum but the start. A hop's end may fall further. A single hop may be undone, so these aren't the activation energies of diffusion. Climbing-image nudged elastic bands (NEBs) ran towards the likeliest neighbouring minima. A saddle was sought at each hump, and any that converged was relaxed down both sides, until saddles, or NEBs with no hump, joined the two ends, or a few rounds had run. The lowest hops found are given, with each sort of end in turn. Rates are from harmonic transition-state theory with quantum modes and no thermal expansion, times Skodje and Truhlar's tunnelling factor for a parabolic barrier. A prefactor is one saddle's rate divided by exp(−barrier/kT), so it includes the zero-point energy, which the barrier leaves out. Every method's rate has r²SCAN's prefactor, in which any other mode within 15 cm⁻¹ of zero counts as 15. The modes are the whole cell's, at the lower cutoff. Structures and charges are r²SCAN's. In, Ga and Zn count as bonded to O within 2.65, 2.35 and 2.5 Å, and to H within 2.45, 2.2 and 2.25. A bond to O is broken or made if it passes that by 0.15 Å on both sides. Coordinates are in Å from the O, the vacant site, the H or the middle of two H.", "film's_making": "The film is modelled by 8 cubic, periodic and stoichiometric cells of 168 atoms, with no surface and no hydrogen of their own. A learned potential cooled each from a melt, at 10 K/ps from 1,900 to 700 K, at no pressure. r²SCAN relaxed the cells to zero pressure, though a cube keeps a shear stress of about 1 GPa, and aged them: it put a vacancy (neutral, and +2) or a proton at each O, or a hydride beside each metal atom, relaxed, undid that and relaxed again, and kept any form that was over 0.04 eV lower with no O–O or metal–metal bond. A wider search can still find lower ones. A sputtered or ALD film isn't made so, and its structure may differ.", "known_errors": "At 34 sites r²SCAN's search was repeated with twice the effort and another seed. Of their 50 lowest barriers, 37 stayed within 0.05 eV. The rest moved by a median of 24%, and three several-fold, mostly as the defect began in another form. At the full cutoff and with opposite finite differences, 12 hops' r²SCAN prefactors moved by 0.08 of a decade (root mean square; 20%), but the harmonic approximation itself wasn't tested. Converged again in cells eight times as large, in r²SCAN at the lower cutoff, 61 barriers moved by 0.10 eV (root mean square; 12% of their mean), and most where the defect rearranges the film widely. Nine more had saddles whose filled level lay over r²SCAN's conduction edge or within 0.3 eV of it, and at least four of those ionised. Even with their electrons kept at the defect, the nine fell by 25% on average (17% in HSE06 at those structures), and two by over 75%. At the same structures, 31 r²SCAN barriers differed in VASP by 0.05 eV (root mean square; 6%). Against the RPA at the same structures, 36 barriers of defects with H were on average 12% lower in r²SCAN, and 7 to 8% in HSE06 and DD-PBE0, while HISS's scattered by 12%. For 24 of bare vacancies, the root mean square difference was 5% in HSE06 and DD-PBE0, 10% in r²SCAN and 14% in HISS. ", "lab_check": "We found no measured barrier or rate that is known to be this defect's, so these values are unchecked. Models of films' anneals and transistors' drift that were built on like calculations have missed their tests against measurements.", "cell": {"atoms": "In42 Ga14 Zn14 O98", "side_Å": 13.01, "film's_density_g/cm³": 6.27}, "site": "cell 4, site 114 (In2Zn), an O that was chosen at random, apart from its cell's others", "charges": [{"charge": "+2", "start": {"vacant_O_site_in_the_perfect_film": {"its_metals_(and_how_many_O_each_has)": "Zn at 1.92 Å (4 O), In at 2.06 Å (5 O), In at 2.10 Å (5 O)", "Bader_charge_e": -1.28, "electron's_potential_energy_over_the_mean_at_O_eV": 0.35}}, "search": "13 relaxations at neighbouring places, 25 NEBs and 25 saddles", "hops": [{"hop": "the vacancy moves", "saddles_on_the_way": 7, "at_the_highest": "a rearrangement on the way", "film's_change": {"furthest_move": "O by 1.87 Å", "move_over_0.5_Å": "10 O, 2 Zn, 2 In and 1 Ga", "bonds_broken": "11 In–O, 3 Ga–O and 4 Zn–O", "bonds_made": "6 In–O, 2 Ga–O and 3 Zn–O"}, "saddle": {"its_unstable_mode_moves_most": "O", "moving_O's_metals": "Ga at 2.03 Å (6 O), In at 2.08 Å (5 O), In at 2.12 Å (6 O)", "atoms_within_3.5_Å_of_the_moving_O_xyz": "O 0.00 0.00 0.00; Ga 0.71 0.59 -1.80; In -2.04 -0.31 -0.26; In 1.57 -1.05 0.98; Ga -0.30 2.30 0.45; O -1.17 0.65 -2.22; O 1.16 2.26 -0.71; O 2.47 -0.14 -1.05; O -2.05 1.87 -0.07; O 0.20 -2.26 1.94; O 2.39 0.82 1.82; O 0.84 -1.34 -2.80; O -0.39 2.24 2.28; O -1.46 -3.02 -0.44; O 1.93 -2.77 -0.41", "imaginary_wavenumber_cm⁻¹": 67}, "end": {"metals_about_the_emptied_site": "In3Zn"}, "end_over_the_start_eV": {"r²SCAN": 0.43, "HSE06": 0.38, "DD-PBE0": 0.38, "HISS": 0.32}, "barrier_eV": {"r²SCAN": 1.09, "HSE06": 1.13, "DD-PBE0": 1.14, "HISS": 1.26, "HSE06, relaxed": 1.14}, "barrier's_range_across_methods": {"eV": 0.17, "percent_of_their_mean": 15}, "zero-point_change_eV": -0.01, "rates": {"100 °C": {"prefactor_THz": 20.0, "log10_of_the_rate_per_second": {"r²SCAN": -1.4, "HSE06": -1.9, "DD-PBE0": -2.0, "HISS": -3.7, "HSE06, relaxed": -2.1}, "range_in_decades": 2.3}, "250 °C": {"prefactor_THz": 20.0, "log10_of_the_rate_per_second": {"r²SCAN": 2.8, "HSE06": 2.4, "DD-PBE0": 2.4, "HISS": 1.2, "HSE06, relaxed": 2.4}, "range_in_decades": 1.6}, "400 °C": {"prefactor_THz": 20.0, "log10_of_the_rate_per_second": {"r²SCAN": 5.2, "HSE06": 4.9, "DD-PBE0": 4.8, "HISS": 3.9, "HSE06, relaxed": 4.8}, "range_in_decades": 1.3}}, "notes": ["At the end, relaxing in HSE06 led to another structure, with a move of 0.9 Å, so that has no value."]}, {"hop": "the vacancy moves", "saddles_on_the_way": 5, "film's_change": {"furthest_move": "O by 2.95 Å", "move_over_0.5_Å": "10 O, 4 Zn and 4 In", "bonds_broken": "7 In–O, 3 Ga–O and 4 Zn–O", "bonds_made": "6 In–O, 3 Ga–O and 3 Zn–O"}, "saddle": {"its_unstable_mode_moves_most": "O", "moving_O's_metals": "Zn at 1.88 Å (4 O), Ga at 1.94 Å (5 O), In at 2.06 Å (5 O)", "atoms_within_3.5_Å_of_the_moving_O_xyz": "O 0.00 0.00 0.00; Zn -0.55 0.06 1.80; Ga -0.64 -1.80 -0.32; In 1.39 0.04 -1.52; O 0.18 -1.51 -2.10; O -0.87 -1.93 1.66; O -2.36 -1.43 -0.77; O -2.12 1.14 1.82; O 3.05 0.37 -0.34; In -2.44 2.05 -0.10; O 0.92 1.63 -2.74; O 0.45 -0.05 3.42", "imaginary_wavenumber_cm⁻¹": 72}, "end": {"metals_about_the_emptied_site": "In2Zn"}, "end_over_the_start_eV": {"r²SCAN": 0.3, "HSE06": 0.28, "DD-PBE0": 0.28, "HISS": 0.25, "HSE06, relaxed": 0.29}, "barrier_eV": {"r²SCAN": 1.22, "HSE06": 1.15, "DD-PBE0": 1.15, "HISS": 1.14, "HSE06, relaxed": 1.15}, "barrier's_range_across_methods": {"eV": 0.07, "percent_of_their_mean": 6}, "zero-point_change_eV": 0.01, "other_saddles_that_slow_it": [{"over_r²SCAN's_highest_eV": {"r²SCAN": -0.13, "HSE06": -0.02, "DD-PBE0": -0.02, "HISS": 0.12}, "imaginary_wavenumber_cm⁻¹": 67, "zero-point_change_eV": -0.01, "prefactor_THz": {"100 °C": 20.0, "250 °C": 20.0, "400 °C": 20.0}}], "rates": {"100 °C": {"prefactor_THz": 38.0, "log10_of_the_rate_per_second": {"r²SCAN": -2.9, "HSE06": -2.2, "DD-PBE0": -2.3, "HISS": -3.7, "HSE06, relaxed": -2.3}, "range_in_decades": 1.5}, "250 °C": {"prefactor_THz": 46.0, "log10_of_the_rate_per_second": {"r²SCAN": 1.9, "HSE06": 2.2, "DD-PBE0": 2.1, "HISS": 1.2, "HSE06, relaxed": 2.2}, "range_in_decades": 1.0}, "400 °C": {"prefactor_THz": 50.0, "log10_of_the_rate_per_second": {"r²SCAN": 4.5, "HSE06": 4.7, "DD-PBE0": 4.6, "HISS": 3.9, "HSE06, relaxed": 4.6}, "range_in_decades": 0.8}}, "notes": ["Its rates count the other saddle given too, while the barrier and the prefactor beside them are those of r²SCAN's highest alone. A height over it is from single points at both saddles, as the search left them, with spin tested only at a narrow gap. Relaxed HSE06 takes HSE06's."]}, {"hop": "the vacancy moves", "saddles_on_the_way": 5, "film's_change": {"furthest_move": "O by 3.02 Å", "move_over_0.5_Å": "20 O, 4 Zn, 4 Ga and 4 In", "bonds_broken": "6 In–O, 3 Ga–O and 6 Zn–O", "bonds_made": "8 In–O, 4 Ga–O and 5 Zn–O"}, "saddle": {"its_unstable_mode_moves_most": "O", "moving_O's_metals": "Zn at 1.86 Å (4 O), In at 2.01 Å (4 O), In at 2.62 Å (6 O)", "atoms_within_3.5_Å_of_the_moving_O_xyz": "O 0.00 0.00 0.00; Zn 0.71 -1.53 0.80; In -1.78 0.51 -0.78; In -0.50 1.07 2.34; O -1.76 1.99 0.77; O 0.69 -0.78 2.59; O 1.57 -2.79 -0.69; In 1.86 -1.46 -2.28; O -1.45 1.15 -2.72; O 3.01 0.37 1.48; Zn -0.30 3.36 0.39; O -0.35 -3.27 1.03; O 1.20 3.16 -0.79", "imaginary_wavenumber_cm⁻¹": 144}, "end": {"metals_about_the_emptied_site": "In2Zn2"}, "end_over_the_start_eV": {"r²SCAN": -0.24, "HSE06": -0.14, "DD-PBE0": -0.13, "HISS": -0.01}, "barrier_eV": {"r²SCAN": 1.23, "HSE06": 1.26, "DD-PBE0": 1.27, "HISS": 1.37, "HSE06, relaxed": 1.27}, "barrier's_range_across_methods": {"eV": 0.14, "percent_of_their_mean": 11}, "zero-point_change_eV": -0.02, "rates": {"100 °C": {"prefactor_THz": 13.0, "log10_of_the_rate_per_second": {"r²SCAN": -3.5, "HSE06": -3.9, "DD-PBE0": -4.0, "HISS": -5.4, "HSE06, relaxed": -4.1}, "range_in_decades": 1.9}, "250 °C": {"prefactor_THz": 13.0, "log10_of_the_rate_per_second": {"r²SCAN": 1.2, "HSE06": 1.0, "DD-PBE0": 0.9, "HISS": -0.1, "HSE06, relaxed": 0.8}, "range_in_decades": 1.4}, "400 °C": {"prefactor_THz": 13.0, "log10_of_the_rate_per_second": {"r²SCAN": 3.9, "HSE06": 3.7, "DD-PBE0": 3.6, "HISS": 2.8, "HSE06, relaxed": 3.6}, "range_in_decades": 1.1}}, "notes": ["At the end, relaxing in HSE06 led to another structure, with a move of 0.7 Å, so that has no value."]}]}, {"charge": "0", "start": {"vacant_O_site_in_the_perfect_film": {"its_metals_(and_how_many_O_each_has)": "Zn at 1.92 Å (4 O), In at 2.06 Å (5 O), In at 2.10 Å (5 O)", "Bader_charge_e": -1.28, "electron's_potential_energy_over_the_mean_at_O_eV": 0.35}, "trapped_electrons": {"of_the_highest_filled_level": "In with 3 O has 34% (and gains 0.98 e), In with 4 O has 6% (and gains 0.17 e)", "closest_of_those_metals": "In–In at 3.28 Å, against 3.80 in the perfect film"}}, "search": "14 relaxations at neighbouring places, 12 NEBs and 20 saddles", "ionising": "It can give electrons to the conduction band. In r²SCAN the lowest such way found has its top 0.60 eV over the start. That is only an upper bound, and has no rate, since the band lies well over its true edge at this k-point.", "hops": "None with a converged saddle and its electrons trapped all the way was found within about 3.5 eV, which doesn't show that there is none."}], "note_on_the_runs": "A run of rough relaxations has up to four, with the time of all and the steps of the longest.", "run_times": ["rough r²SCAN relaxations of a search, in our DFT code, 8 runs (167 atoms): 102 to 845 s each on 8 vCPUs (AMD EPYC, Intel Xeon).", "rough r²SCAN bands, with their saddles and descents, in our DFT code, 37 runs (167 atoms): 108 to 1,467 s each on 8 vCPUs (AMD EPYC, Intel Xeon).", "r²SCAN saddle search and single point, in our DFT code, 4 runs (167 atoms): 200 to 266 s each on 8 vCPUs (AMD EPYC).", "single points in HSE06, DD-PBE0, HISS, with the search for lower states, in our DFT code, 6 runs (167 atoms): 36 to 53 s each on one H200.", "HSE06 saddle search and single point, in our DFT code, 3 runs (167 atoms): 28 to 33 s each on one H200.", "r²SCAN relaxation and single point, in our DFT code, 3 runs (167 atoms): 153 to 163 s each on 8 vCPUs (AMD EPYC).", "HSE06 relaxation and single point, in our DFT code, 3 runs (167 atoms): 22 to 25 s each on one H200.", "the whole cell's rough r²SCAN force constants, by finite differences, in our DFT code, 4 runs (167 atoms): 150 to 183 s each on one H200.", "single points in r²SCAN, HSE06, DD-PBE0, HISS, with the search for lower states, in our DFT code, 2 runs (167 atoms): 40 to 42 s each on one H100."]}